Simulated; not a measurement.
{"property": "local vibrational modes of a defect", "host": "zinc-blende GaP", "formula": "GaP", "defect": "Si on a site of Ga paired with Si on a site of Ga", "symbol": "Si_Ga–Si_Ga", "charge": "0", "space_group_of_the_host": "F-43m", "series": ["Local modes of Si on a site of Ga paired with another defect, in zinc-blende GaP", "Local modes of Si_Ga–Si_Ga in zinc-blende GaP, by charge", "Local modes of Si_Ga–Si_Ga(0) across hosts"], "method": "Every value is calculated by DFT, and not measured, in the plane-wave PAW program VASP 6.6.1, and is in the meta-GGA r²SCAN unless it's under another method's name. The cell has 64 sites, on the lattice of r²SCAN in our DFT code, with a shifted 2×2×2 k-mesh, a cutoff of 500 eV and the PAW files Ga_d_GW, P_GW and Si. Each run began with a rough one in PBEsol. The form and spin that it starts from were the lowest at this charge in HSE06, in a search of many sites, shapes and spins in our DFT code, on an earlier build, in which this charge is stable for some Fermi levels. That leaves out states whose carrier spreads into the host's bands. Such a search misses a lower form in about 4% of cases. r²SCAN relaxed that start, and moved each light atom (Si#2 and Si#1) by ±0.02 Å along three axes. The other force constants began as the perfect supercell's in r²SCAN, with guessed springs for new bonds. Those that a local mode needs were then calculated, by further moves along it, until at least 95% of it lay along calculated moves. That analysis is by our own code. To compare methods, r²SCAN, the screened hybrid HSE06 and the GGAs PBEsol and RPBE were each set to relax the defect in a cell of 64 sites with one k-point, and to move it there along the highest of those modes, up to three (only the highest of a degenerate set), allowing for a small change in their shape. All keep that one lattice. Each method's own would change its values. There is no dispersion term, spin–orbit coupling, temperature or zero-point expansion of the lattice.", "lab_check": "For modes of heavier atoms, r²SCAN passed a check against 45 measured lines in semiconductors, with none in an oxide. It found no mode for one. Its harmonic values of the rest were 2.0% off on average and 9% at worst, and its changes between defects in one host were 8% off, with the right sign in 269 of the 270 that were over 3%. HSE06 was about 2% off, and PBEsol and RPBE 3 to 4% too low. Over both H and heavier atoms, 45 isotope shifts were 4.6% off. Most of the measured lines were read in abstracts, reviews and tables, and no mode in a gap of the host's bands was among them.", "known_error": "No larger cell was tried in this host. In silicon, a cell of this size with this k-mesh mostly gave wavenumbers up to 3% lower than one of 216 sites, and another structure for H beside Pt or Ag. Harder PAW files at 950 eV changed 115 defects' modes by 0.5% on average and 7% at most. Moving every atom changed three defects' by at most 0.2%. A mode near a band's edge can count as local in one cell and not in another, and one can be missed if it's weakly localised, above all in a gap, or if it lies mostly on a displaced neighbour. Under 1,000 cm⁻¹ HSE06's values, which come from its forces, are now and then rough. ", "definitions": "A local mode here lies outside the perfect crystal's phonon bands (over 1% above their top, or in a gap and 2.5% clear of them), and has at least 30% of its kinetic energy on the light atoms and their neighbours. The defect's other atoms may have modes of their own, which are given apart, and only where they were calculated and lie over 2% above the bands. The point group is that of the atoms within about 3 Å of the defect, to 0.05 Å. Modes that it makes degenerate are given as one, at their mean, since the cell's shape and its k-points can split them, and can lower the point group too. Wavenumbers are harmonic unless they're called anharmonic, and are for each element's commonest isotope. Whether a mode shows in infrared absorption or Raman scattering isn't calculated. A light atom's force constants and own wavenumbers are with every other atom held, along its three principal axes, and aren't lines of a spectrum. Its quartiles are those of the wavenumbers among which its kinetic energy along that axis is shared once all atoms move. Inside the host's bands these are rough, since they rest mostly on the perfect crystal's force constants, and are no sharp lines. A small v is a vacancy.", "notes": ["In the search r²SCAN preferred a somewhat different structure, so in r²SCAN this one may be metastable."], "structure_in_r²SCAN": {"shape": "One Si lies 0.48 Å from a 4-fold site of Ga, with 4 P at 2.28 to 2.58 Å and 1 Si at 2.53 Å. One Si lies between the sites, with 3 P at 2.26 to 2.27 Å and 1 Si at 2.53 Å. A 4-fold site of Ga is empty, 3.44 Å from the Si and 1.06 Å from the Si. Those two atoms are 2.53 Å apart.", "point_group": "Cs", "atoms_Å": {"Si#1": "0.000 0.000 0.000", "Si#2": "1.776 0.283 -1.776", "P#3": "1.056 -1.729 -1.055", "P#4": "1.034 1.144 -3.738", "P#5": "3.739 1.143 -1.033", "P#6": "1.079 1.147 1.648", "P#7": "-1.649 1.146 -1.078", "P#8": "-1.518 -1.427 1.519"}, "largest_force_left_eV/Å": 0.009}, "electrons_in_r²SCAN": {"net_spin_μB": 0, "least_gap_within_one_spin_at_the_k_point_eV": 1.52, "energies_of_other_net_spins_above_it_unrelaxed_with_64_sites_and_one_k_point_eV": {"2 μB": 1.39}}, "top_of_the_host's_phonon_bands_in_r²SCAN": "398 cm⁻¹, from the force constants of a perfect cell of 216 sites. Those lack the long-range field of the longest longitudinal optical waves, which may lie higher, or in a gap. Without that field a gap among the optical bands can also close, and a mode in it then isn't listed.", "local_modes": [{"r²SCAN_wavenumber_cm⁻¹": 512, "degeneracy": 1, "lies": "29% above the host's phonon bands", "motion": "It's shared by Si#1 and Si#2.", "shares_of_its_kinetic_energy": {"Si#2": 0.4, "P#3": 0.3, "Si#1": 0.19, "P#5": 0.04, "P#4": 0.04}, "moves_for_a_longest_of_1": {"Si#1": "-0.31 0.52 0.32", "Si#2": "0.44 0.79 -0.44", "P#3": "-0.01 -0.83 0.01", "P#4": "-0.01 -0.13 0.27", "P#5": "-0.27 -0.13 0.01", "P#6": "-0.02 -0.11 -0.11", "P#7": "0.11 -0.11 0.02", "P#8": "0.03 -0.06 -0.03"}, "changes_of_bonds_with_those_moves": {"Si#2–P#3": 1.72, "Si#2–P#5": -0.82, "Si#2–P#4": -0.81, "Si#1–Si#2": 1.08, "Si#1–P#6": -0.49, "Si#1–P#7": -0.48, "Si#1–P#3": 1.31}, "direction_of_Si#2's_move": "17° from a ⟨111⟩ direction", "isotopes_in_r²SCAN": [{"change": "³⁰Si in place of ²⁸Si at Si#2 and Si#1", "wavenumber_cm⁻¹": 502, "shift_cm⁻¹": -10.0}], "by_method_with_64_sites_and_one_k_point_cm⁻¹": {"r²SCAN": 516, "HSE06": 526, "PBEsol": 500, "RPBE": 514}, "methods'_range_as_%_of_their_mean": 5.1}, {"r²SCAN_wavenumber_cm⁻¹": 481, "degeneracy": 1, "lies": "21% above the host's phonon bands", "shares_of_its_kinetic_energy": {"Si#2": 0.5, "P#5": 0.19, "P#4": 0.19, "Si#1": 0.07}, "moves_for_a_longest_of_1": {"Si#1": "0.26 0.00 0.26", "Si#2": "-0.71 0.00 -0.71", "P#4": "0.16 -0.10 0.55", "P#5": "0.55 0.11 0.16", "P#6": "-0.11 -0.07 -0.11", "P#7": "-0.10 0.06 -0.11"}, "changes_of_bonds_with_those_moves": {"Si#2–P#5": 1.41, "Si#2–P#4": -1.41, "Si#1–P#6": -0.48, "Si#1–P#7": 0.47}, "direction_of_Si#2's_move": "0° from a ⟨110⟩ direction", "isotopes_in_r²SCAN": [{"change": "³⁰Si in place of ²⁸Si at Si#2 and Si#1", "wavenumber_cm⁻¹": 472, "shift_cm⁻¹": -9.1}], "by_method_with_64_sites_and_one_k_point_cm⁻¹": {"r²SCAN": 483, "HSE06": 493, "PBEsol": 470, "RPBE": 482}, "methods'_range_as_%_of_their_mean": 4.9}, {"r²SCAN_wavenumber_cm⁻¹": 472, "degeneracy": 1, "lies": "19% above the host's phonon bands", "shares_of_its_kinetic_energy": {"Si#1": 0.52, "P#6": 0.18, "P#7": 0.17, "Si#2": 0.05, "P#4": 0.03, "P#5": 0.03}, "moves_for_a_longest_of_1": {"Si#1": "-0.70 -0.01 -0.71", "Si#2": "-0.21 0.01 -0.21", "P#3": "0.09 0.00 0.10", "P#4": "0.04 -0.04 0.20", "P#5": "0.20 0.03 0.04", "P#6": "0.27 0.22 0.43", "P#7": "0.42 -0.22 0.26", "P#8": "0.06 0.00 0.06"}, "changes_of_bonds_with_those_moves": {"Si#2–P#5": 0.44, "Si#2–P#4": -0.46, "Si#1–P#6": 1.4, "Si#1–P#7": -1.38}, "direction_of_Si#1's_move": "1° from a ⟨110⟩ direction", "isotopes_in_r²SCAN": [{"change": "³⁰Si in place of ²⁸Si at Si#2 and Si#1", "wavenumber_cm⁻¹": 463, "shift_cm⁻¹": -9.0}], "by_method_with_64_sites_and_one_k_point_cm⁻¹": {"r²SCAN": 473, "HSE06": 484, "PBEsol": 460, "RPBE": 475}, "methods'_range_as_%_of_their_mean": 5.0}, {"r²SCAN_wavenumber_cm⁻¹": 454, "degeneracy": 1, "lies": "14% above the host's phonon bands", "motion": "It's shared by Si#1 and Si#2.", "shares_of_its_kinetic_energy": {"Si#1": 0.43, "Si#2": 0.19, "P#3": 0.12, "P#7": 0.08, "P#6": 0.08, "P#5": 0.04, "P#4": 0.04}, "moves_for_a_longest_of_1": {"Si#1": "-0.40 0.84 0.37", "Si#2": "-0.25 -0.56 0.25", "P#3": "0.35 -0.02 -0.35", "P#4": "-0.01 0.12 -0.24", "P#5": "0.25 0.12 0.01", "P#6": "-0.07 -0.28 -0.28", "P#7": "0.29 -0.28 0.08", "P#8": "0.03 -0.06 -0.03"}, "changes_of_bonds_with_those_moves": {"Si#2–P#3": -0.87, "Si#2–P#5": 0.61, "Si#2–P#4": 0.61, "Si#1–P#6": -0.88, "Si#1–P#7": -0.92, "Si#1–P#3": 1.33}, "direction_of_Si#1's_move": "22° from a ⟨111⟩ direction", "isotopes_in_r²SCAN": [{"change": "³⁰Si in place of ²⁸Si at Si#2 and Si#1", "wavenumber_cm⁻¹": 445, "shift_cm⁻¹": -9.4}]}, {"r²SCAN_wavenumber_cm⁻¹": 289, "degeneracy": 1, "lies": "in the gap between the host's phonon bands, from 255 to 329 cm⁻¹", "motion": "It's mostly a motion of other atoms, with under a tenth of its kinetic energy on Si#2 and Si#1.", "shares_of_its_kinetic_energy": {"P#8": 0.67}, "moves_for_a_longest_of_1": {"Si#1": "0.08 0.05 -0.10", "Si#2": "-0.05 0.08 0.06", "P#6": "-0.05 -0.07 -0.03", "P#7": "0.01 -0.06 0.04", "P#8": "-0.54 -0.63 0.55"}, "changes_of_bonds_with_those_moves": {"Si#1–Si#2": -0.2, "Si#1–P#8": 1.13}}, {"r²SCAN_wavenumber_cm⁻¹": 269, "degeneracy": 1, "lies": "in the gap between the host's phonon bands, from 255 to 329 cm⁻¹", "shares_of_its_kinetic_energy": {"Si#1": 0.09, "P#7": 0.08, "P#6": 0.07, "Si#2": 0.06, "P#4": 0.06, "P#5": 0.05}, "moves_for_a_longest_of_1": {"Si#1": "0.71 0.00 0.71", "Si#2": "-0.56 0.00 -0.58", "P#4": "-0.38 0.31 -0.57", "P#5": "-0.55 -0.25 -0.40", "P#6": "0.52 0.31 0.60", "P#7": "0.62 -0.33 0.57", "P#8": "0.08 -0.03 0.13"}, "isotopes_in_r²SCAN": [{"change": "³⁰Si in place of ²⁸Si at Si#2 and Si#1", "wavenumber_cm⁻¹": 268, "shift_cm⁻¹": -1.4}]}], "light_atoms_in_r²SCAN": [{"atom": "Si#2", "neighbours_Å": {"P#3": 2.256, "P#5": 2.268, "P#4": 2.268, "Si#1": 2.527}, "principal_axes": [{"axis": "-0.43 -0.79 0.44", "force_constant_eV/Å²": 16.7, "own_wavenumber_cm⁻¹": 402, "quartiles_cm⁻¹": [240, 450, 510]}, {"axis": "0.71 0.00 0.71", "force_constant_eV/Å²": 15.5, "own_wavenumber_cm⁻¹": 388, "quartiles_cm⁻¹": [230, 480, 480]}, {"axis": "-0.56 0.61 0.56", "force_constant_eV/Å²": 4.11, "own_wavenumber_cm⁻¹": 200, "quartiles_cm⁻¹": [70, 180, 250]}]}, {"atom": "Si#1", "neighbours_Å": {"P#6": 2.279, "P#7": 2.28, "P#3": 2.284, "Si#2": 2.527, "P#8": 2.579}, "principal_axes": [{"axis": "0.41 -0.80 -0.43", "force_constant_eV/Å²": 16.1, "own_wavenumber_cm⁻¹": 395, "quartiles_cm⁻¹": [240, 450, 450]}, {"axis": "0.71 -0.01 0.70", "force_constant_eV/Å²": 15.7, "own_wavenumber_cm⁻¹": 391, "quartiles_cm⁻¹": [240, 470, 470]}, {"axis": "-0.57 -0.60 0.57", "force_constant_eV/Å²": 3.92, "own_wavenumber_cm⁻¹": 195, "quartiles_cm⁻¹": [70, 160, 250]}]}], "bonds_by_method_with_64_sites_and_one_k_point_Å": {"mean from Si#2 to P#3, P#5 and P#4": {"r²SCAN": 2.26, "HSE06": 2.259, "PBEsol": 2.27, "RPBE": 2.262}, "mean from Si#1 to P#6, P#7 and P#3": {"r²SCAN": 2.276, "HSE06": 2.273, "PBEsol": 2.283, "RPBE": 2.276}}, "host_crystal": {"primitive_cell_Å": ["2.7260 -2.7260 0.0000", "-2.7260 0.0000 -2.7260", "2.7260 2.7260 0.0000"], "supercell_matrices": {"64 sites": [[-2, -4, -2], [-2, 0, 2], [-2, 0, -2]]}}, "run_times": ["r²SCAN relaxation, force constants and local modes, in VASP, in the small cell, on a 2×2×2 k-mesh (64 atoms): 10,342 s on 32 vCPUs (AMD EPYC).", "r²SCAN relaxation and displacements, in VASP, in the small cell (64 atoms): 729 s on 16 vCPUs (Intel Xeon).", "HSE06 relaxation and displacements, in VASP, in the small cell (64 atoms): 2,036 s on 32 vCPUs (AMD EPYC).", "PBEsol relaxation and displacements, in VASP, in the small cell (64 atoms): 448 s on 16 vCPUs (Intel Xeon).", "RPBE relaxation and displacements, in VASP, in the small cell (64 atoms): 552 s on 16 vCPUs (Intel Xeon).", "r²SCAN single point at another spin, in VASP, in the small cell (64 atoms): 159 s on 16 vCPUs (Intel Xeon)."]}